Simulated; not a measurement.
{"material": "Im-3m V(110) on I4₁/amd TiO₂(112)", "family": "metals on semiconductors and insulators", "design": {"substrate": "TiO2 I4_1/amd", "film": "V", "fit": 1}, "method": "One abrupt interface between two stoichiometric slabs in vacuum, at 0 K, with the film strained to the substrate. Indices are on the axes of each space group's standard setting. Each crystal was relaxed beforehand in r²SCAN+rVV10 in VASP. The learned potential PET-MAD ranked its faces and endings, and with D3 chose the arrangement, and but for magnetic metals and some other magnets set the film's thinning and inner displacements and each slab's far face, which DFT holds as they are. r²SCAN+rVV10 in our DFT code (PAW, 480 eV, dipole correction) relaxed up to 6 Å on each side of the interface, and the same atoms of each slab alone, for up to three pairs of endings. The values are those of the pair with the highest work of separation less the cost of its two cuts, which is the potential's less what the bare slabs gain in DFT. Band edges are those of the unstrained bulk crystals in HSE06, plus any spin–orbit shift from r²SCAN in VASP, lined up by the atoms' potentials in each slab's middle, and followed to the interface along any field there.", "check_against_measurements": {"summary": "The barriers were compared with published measurements on 249 pairs, whatever face was measured and with a pair's two barriers related by its measured gap, and were 0.45 eV off for electrons and 0.53 for holes (root mean square), with the largest misses on wide gaps. Their differences between two substrates under one metal beat predicting none, though for electrons only narrowly without the gaps of over 5 eV, but those between two metals on one substrate didn't: they were 0.44 eV off against 0.38, though 70% of those measured at 0.2 eV or more had the right sign. The works were compared with those of 62 pairs, mostly from liquid drops on ceramics or glass and then raised by 28% (the median by which the solid metals' calculated surface energies exceed their liquids' measured surface tensions), and were 0.76 J/m² too high on average, most of all on nitrides, SiC and diamond, and their differences were worse than predicting none (1.04 against 0.54 J/m²). The dipole is unchecked. Where two metals' barriers were calculated to differ by 0.65 eV or more, the measured difference was typically a third of that, so a ranking of metals is the calculation's, and may not hold in real contacts. The 25 electron barriers that were calculated at 0.6 eV or less, with 1.5 eV or more for holes, were 0.5 eV too low on average. About a fifth of the library was added after this comparison: most of its magnets, ordered alloys and semimetals, every crystal of over 24 atoms, and those with Pr, Nd or a noble gas. Eleven electron barriers with those metals, seven of them Cr's, were then 0.77 eV off, or 0.43 without Cr on BN, which was 2.2 eV too low. Three more were stopped unfinished.", "properties": {"electron barrier": {"bar": "missed, with an error in a change of substrate of 0.63 eV, against a bar of 0.40 and 1.31 for predicting no change", "least_change_taken_as_resolved": "0.65 eV"}, "hole barrier": {"bar": "missed, with an error in a change of substrate of 0.80 eV, against a bar of 0.40 and 1.71 for predicting no change", "least_change_taken_as_resolved": "0.8 eV"}}, "failed": {"a barrier's change between two metals on one substrate": "an error of 0.44 eV, against a bar of 0.40 and 0.38 for predicting no change", "work of separation": "an error in a change of 1.04 J/m², against a bar of 0.45 and 0.54 for predicting no change"}}, "known_limit": "Against measurements of liquid metals on crystals with a gap, this method's works of separation did worse than predicting no change. They are those of ideal, clean faces, and can be many times the measured ones, above all on diamond, SiC and nitrides. Our DFT code often warns that a k-mesh, which is shifted off Γ, lacks the crystal's symmetry. For 107 bulk crystals with that warning, the HSE06 gaps were within 0.1 eV of VASP's. Its effect on the slabs is untested.", "warnings": ["V is taken to have no magnetic order, and so has no spin here, whether or not r²SCAN would give it a moment.", "Nothing tests how far the two crystals would react in time, or whether this interface could be grown. Other faces, endings or oxygen contents can give very different values."], "caution": "Some of these results are doubtful; see the notes after them.", "substrate": {"formula": "TiO2", "space_group": "I4_1/amd", "lattice_lengths_A": [3.785, 3.785, 9.516], "face": "(112)", "cells_in_the_ending": 1, "outer_planes_before_relaxing": "O₂, Ti₂ at 1.0 Å, O₂ at 1.9 Å, O₂ at 2.3 Å", "on_the_relaxed_bare_face": "each element's outermost atom lies at a depth of 0.0 Å for O and 1.0 Å for Ti", "hse06_gap_eV": 3.59, "r2scan_rvv10_gap_without_spin_orbit_coupling_eV": 2.48, "spin_orbit_coupling_included": false, "bare_ionisation_energy_eV": 8.76, "bare_electron_affinity_eV": 5.17}, "film": {"formula": "V", "space_group": "Im-3m", "lattice_lengths_A": [2.979, 2.979, 2.979], "face": "(110)", "cells_in_the_ending": 1, "outer_planes_before_relaxing": "V, V at 2.1 Å", "note": "The lattice lengths are the unstrained crystal's, and the bare levels the strained film's.", "bare_work_function_eV": 4.9}, "fit": "9 cells of V(110) on 2 of TiO₂(112), with [1-1-1] along [3-1-1], in 58.5 Å² and 150 atoms; the film is strained by +4.9% and −1.4% in the plane and −2.1% along its normal", "values": {"electron_barrier_eV": 0.17, "hole_barrier_eV": 3.42, "work_of_separation_J_per_m2": 2.97, "shortest_distance_across_A": 1.93, "interface_dipole_eV": -0.44}, "standard_errors": {"electron_barrier_eV": 0.2, "hole_barrier_eV": 0.2, "interface_dipole_eV": 0.2}, "definitions": {"electron_barrier_eV": "The substrate's conduction edge less the Fermi level.", "hole_barrier_eV": "The Fermi level less the substrate's valence edge.", "work_of_separation_J_per_m2": "The energy to part the interface into two relaxed slabs, with the film still strained.", "shortest_distance_across_A": "The shortest distance between an atom of the substrate and one of the film.", "interface_dipole_eV": "How far joining raises the film's levels against the substrate's, from where a common vacuum level puts them.", "standard_errors": "Rough allowances for tied endings, a field in a slab, charge in r²SCAN's bands or a semimetal's gap on the k-mesh. They aren't statistical, and leave out the method's own error."}, "search": ["the learned potential PET-MAD, with D3's dispersion, relaxed 32 placings, and has a work of separation of 3.14 J/m² for this one", "TiO₂ ends, before relaxing and in one cell of its face, in O₂, Ti₂ at 1.0 Å, O₂ at 1.9 Å, O₂ at 2.3 Å"], "other_endings": [], "bonding": "shortest distance across 1.93 Å (V–O, the film's atom first); contacts within 1.17 times their covalent radii and 0.7 Å of both atoms' shortest: V–O 20.5 per nm² at 1.93–2.12 Å, V–Ti 3.4 per nm² at 2.69–2.79 Å", "structure": {"cell_A": [[5.353, 5.459, 0.0], [-5.353, 5.459, 0.0], [0.0, 0.0, 43.2]], "symbols": "O O Ti Ti O O O O Ti Ti O O O O Ti Ti O O O O Ti Ti O O O O Ti Ti O O O O Ti Ti O O O O Ti Ti O O O O Ti Ti O O O O Ti Ti O O O O Ti Ti O O O O Ti Ti O O O O Ti Ti O O O O Ti Ti O O O O Ti Ti O O O O Ti Ti O O O O Ti Ti O O V V V V V V V V V V V V V V V V V V V V V V V V V V V V V V V V V V V V V V V V V V V V V V V V V V V V V V", "substrate_atoms": 96, "positions_from_the_learned_potential_A": [[4.09, 4.95, 6.68], [-0.08, 7.68, 6.68], [-1.13, 6.46, 7.66], [-0.22, 9.19, 7.66], [0.07, 0.15, 8.66], [-1.41, 8.34, 8.66], [1.33, 3.52, 8.92], [-2.67, 6.24, 8.92], [1.42, 5.18, 9.94], [-2.76, 7.91, 9.95], [2.69, 4.19, 10.91], [1.33, 1.46, 10.91], [-1.36, 7.58, 11.3], [0.02, 10.31, 11.3], [-1.34, 9.29, 12.26], [-0.0, 6.56, 12.26], [0.0, 8.29, 13.23], [-1.34, 5.56, 13.23], [-4.01, 6.25, 13.62], [2.68, 3.52, 13.62], [1.34, 2.52, 14.59], [2.68, 5.25, 14.59], [-2.68, 6.98, 15.56], [1.34, 4.25, 15.56], [4.01, 4.94, 15.95], [0.0, 7.67, 15.95], [-1.34, 6.67, 16.92], [0.0, 9.4, 16.92], [0.0, 5.67, 17.9], [-1.34, 8.4, 17.9], [1.34, 3.62, 18.28], [-2.68, 6.35, 18.28], [1.34, 5.35, 19.26], [-2.68, 8.08, 19.26], [2.66, 4.34, 20.29], [1.35, 1.62, 20.27], [-1.35, 7.76, 20.63], [-0.04, 10.53, 20.61], [-1.32, 9.52, 21.58], [-0.01, 6.78, 21.56], [-0.0, 8.48, 22.51], [-1.24, 5.74, 22.59], [-3.92, 6.62, 23.0], [2.64, 3.81, 23.06], [1.26, 2.87, 23.91], [2.78, 5.54, 23.87], [-1.7, 6.55, 25.14], [0.09, 3.83, 25.17], [-1.26, 4.95, 6.68], [-0.08, 2.22, 6.68], [4.23, 6.46, 7.66], [-0.22, 3.73, 7.66], [0.07, 5.61, 8.66], [-1.41, 2.88, 8.66], [1.33, 8.97, 8.92], [2.68, 6.24, 8.92], [-3.93, 5.18, 9.94], [2.59, 7.91, 9.95], [-2.67, 4.19, 10.91], [1.33, 6.92, 10.91], [-1.36, 2.12, 11.3], [0.02, 4.85, 11.3], [-1.34, 3.83, 12.26], [-0.0, 1.1, 12.26], [-0.0, 2.83, 13.23], [4.01, 5.56, 13.23], [1.34, 6.25, 13.62], [-2.68, 3.52, 13.62], [1.34, 7.98, 14.59], [-2.68, 5.25, 14.59], [2.68, 6.98, 15.56], [-4.01, 4.25, 15.56], [-1.34, 4.94, 15.95], [-0.0, 2.21, 15.95], [4.01, 6.67, 16.92], [0.0, 3.94, 16.92], [-0.0, 0.21, 17.9], [-1.34, 2.94, 17.9], [1.34, 9.08, 18.28], [2.68, 6.35, 18.28], [-4.01, 5.35, 19.26], [2.68, 8.08, 19.26], [-2.71, 4.34, 20.26], [1.36, 7.06, 20.27], [-1.34, 2.29, 20.64], [-0.02, 5.02, 20.59], [-1.34, 4.09, 21.57], [0.01, 1.37, 21.56], [-0.11, 3.03, 22.6], [4.2, 5.73, 22.7], [1.34, 6.42, 23.04], [-2.74, 3.84, 22.99], [1.37, 8.2, 23.81], [-2.7, 5.56, 23.85], [2.74, 7.32, 25.09], [0.13, 8.5, 25.19], [3.15, 7.36, 36.52], [-2.5, 3.42, 34.61], [3.14, 7.37, 32.51], [-2.51, 3.44, 30.46], [3.14, 7.4, 28.42], [-2.46, 3.45, 26.38], [0.18, 0.69, 36.52], [-0.13, 2.21, 34.61], [0.17, 0.7, 32.51], [-0.12, 2.22, 30.47], [0.17, 0.7, 28.42], [-0.08, 2.35, 26.43], [1.37, 5.54, 36.52], [1.06, 7.06, 34.61], [1.36, 5.55, 32.51], [1.06, 7.08, 30.44], [1.35, 5.57, 28.38], [1.07, 7.14, 26.38], [3.75, 4.33, 36.52], [3.44, 5.85, 34.61], [3.74, 4.34, 32.51], [3.44, 5.86, 30.45], [3.75, 4.33, 28.37], [3.43, 5.99, 26.4], [0.77, 8.58, 36.52], [0.47, 10.1, 34.61], [0.76, 8.58, 32.51], [0.46, 10.09, 30.45], [0.76, 8.61, 28.37], [0.46, 10.05, 26.31], [-0.42, 3.72, 36.52], [-0.72, 5.24, 34.61], [-0.43, 3.73, 32.51], [-0.72, 5.26, 30.45], [-0.42, 3.75, 28.43], [-0.72, 5.28, 26.26], [1.96, 2.51, 36.52], [1.66, 4.03, 34.61], [1.95, 2.52, 32.51], [1.66, 4.05, 30.44], [1.96, 2.54, 28.4], [1.75, 4.14, 26.39], [-1.01, 6.76, 36.52], [-1.31, 8.28, 34.61], [-1.02, 6.76, 32.51], [-1.33, 8.28, 30.44], [-1.03, 6.79, 28.37], [-1.46, 8.2, 26.26], [-2.8, 4.94, 36.52], [-3.1, 6.46, 34.61], [-2.81, 4.94, 32.51], [-3.1, 6.45, 30.44], [-2.8, 4.96, 28.37], [-3.27, 6.49, 26.39]], "relaxed_positions_A": [[4.09, 4.95, 6.68], [-0.08, 7.68, 6.68], [-1.13, 6.46, 7.66], [-0.22, 9.19, 7.66], [0.07, 0.15, 8.66], [-1.41, 8.34, 8.66], [1.33, 3.52, 8.92], [-2.67, 6.24, 8.92], [1.42, 5.18, 9.94], [-2.76, 7.91, 9.95], [2.69, 4.19, 10.91], [1.33, 1.46, 10.91], [-1.36, 7.58, 11.3], [0.02, 10.31, 11.3], [-1.34, 9.29, 12.26], [0.0, 6.56, 12.26], [0.0, 8.29, 13.23], [-1.34, 5.56, 13.23], [-4.01, 6.25, 13.62], [2.68, 3.52, 13.62], [1.34, 2.52, 14.59], [2.68, 5.25, 14.59], [-2.68, 6.98, 15.56], [1.34, 4.25, 15.56], [4.01, 4.94, 15.95], [0.0, 7.67, 15.95], [-1.34, 6.67, 16.92], [0.0, 9.4, 16.92], [0.0, 5.67, 17.9], [-1.34, 8.4, 17.9], [1.34, 3.62, 18.28], [-2.68, 6.35, 18.28], [1.34, 5.35, 19.26], [-2.68, 8.08, 19.26], [2.67, 4.36, 20.26], [1.35, 1.62, 20.27], [-1.35, 7.77, 20.64], [-0.03, 10.52, 20.64], [-1.34, 9.53, 21.6], [-0.0, 6.81, 21.56], [-0.02, 8.49, 22.55], [-1.23, 5.74, 22.6], [-3.9, 6.63, 23.02], [2.58, 3.8, 22.99], [1.21, 2.89, 23.92], [2.73, 5.5, 23.89], [-1.67, 6.55, 25.17], [-0.04, 3.7, 25.27], [-1.26, 4.95, 6.68], [-0.08, 2.22, 6.68], [4.23, 6.46, 7.66], [-0.22, 3.73, 7.66], [0.07, 5.61, 8.66], [-1.41, 2.88, 8.66], [1.33, 8.97, 8.92], [2.68, 6.24, 8.92], [-3.93, 5.18, 9.94], [2.59, 7.91, 9.95], [-2.67, 4.19, 10.91], [1.33, 6.92, 10.91], [-1.36, 2.12, 11.3], [0.02, 4.85, 11.3], [-1.34, 3.83, 12.26], [0.0, 1.1, 12.26], [0.0, 2.83, 13.23], [4.01, 5.56, 13.23], [1.34, 6.25, 13.62], [-2.68, 3.52, 13.62], [1.34, 7.98, 14.59], [-2.68, 5.25, 14.59], [2.68, 6.98, 15.56], [-4.01, 4.25, 15.56], [-1.34, 4.94, 15.95], [0.0, 2.21, 15.95], [4.01, 6.67, 16.92], [0.0, 3.94, 16.92], [0.0, 0.21, 17.9], [-1.34, 2.94, 17.9], [1.34, 9.08, 18.28], [2.68, 6.35, 18.28], [-4.01, 5.35, 19.26], [2.68, 8.08, 19.26], [-2.7, 4.34, 20.25], [1.35, 7.08, 20.26], [-1.34, 2.29, 20.65], [-0.01, 5.03, 20.61], [-1.34, 4.09, 21.56], [0.0, 1.34, 21.58], [-0.16, 3.03, 22.64], [4.2, 5.72, 22.74], [1.37, 6.45, 23.01], [-2.78, 3.87, 22.96], [1.39, 8.18, 23.82], [-2.66, 5.57, 23.84], [2.69, 7.27, 25.12], [0.14, 8.48, 25.21], [3.19, 7.32, 36.55], [-2.46, 3.38, 34.64], [3.18, 7.33, 32.53], [-2.47, 3.41, 30.51], [3.17, 7.37, 28.48], [-2.35, 3.44, 26.37], [0.22, 0.65, 36.55], [-0.08, 2.17, 34.64], [0.21, 0.65, 32.53], [-0.08, 2.18, 30.53], [0.2, 0.64, 28.47], [-0.02, 2.23, 26.52], [1.41, 5.5, 36.55], [1.11, 7.02, 34.64], [1.4, 5.51, 32.53], [1.08, 7.05, 30.49], [1.37, 5.55, 28.44], [1.07, 7.11, 26.43], [3.79, 4.29, 36.55], [3.48, 5.81, 34.64], [3.78, 4.29, 32.53], [3.48, 5.81, 30.48], [3.78, 4.32, 28.4], [3.45, 5.96, 26.44], [0.81, 8.53, 36.55], [0.51, 10.05, 34.64], [0.8, 8.54, 32.53], [0.5, 10.05, 30.48], [0.8, 8.58, 28.41], [0.49, 10.08, 26.33], [-0.38, 3.68, 36.55], [-0.68, 5.2, 34.64], [-0.39, 3.69, 32.53], [-0.68, 5.23, 30.5], [-0.4, 3.74, 28.51], [-0.71, 5.3, 26.31], [2.0, 2.47, 36.55], [1.7, 3.99, 34.64], [1.99, 2.47, 32.53], [1.7, 4.02, 30.49], [2.0, 2.52, 28.44], [1.72, 4.14, 26.37], [-0.97, 6.71, 36.55], [-1.27, 8.23, 34.64], [-0.98, 6.72, 32.53], [-1.3, 8.26, 30.48], [-1.01, 6.78, 28.45], [-1.43, 8.24, 26.29], [-2.76, 4.89, 36.55], [-3.06, 6.41, 34.64], [-2.77, 4.9, 32.53], [-3.05, 6.42, 30.5], [-2.76, 4.92, 28.42], [-3.22, 6.48, 26.44]], "largest_force_eV_per_A": 0.062}, "notes_on_the_results": {"warnings": ["The Fermi level has reached r²SCAN's own conduction band, whose carriers hold it back, so the barriers are less sure. The edges are read just behind the relaxed atoms.", "The joined cell has rearranged, moving an atom of O in TiO₂ by 1.9 Å, and another search could end elsewhere.", "The crystals have begun to react or mix, and the values include that. These atoms have lost at least half of their shortest bonds to their own crystal, and are bonded to the other: 3 O of TiO₂ (from Ti to V)."]}, "run_times": ["structure search with the learned potential PET-MAD and D3 (150 atoms): 358 s on 16 vCPUs (AMD EPYC).", "r²SCAN+rVV10 potentials and edges of a bulk crystal in our DFT code (6 atoms): 7 s on 16 vCPUs (Intel Xeon).", "HSE06 band edges of a bulk crystal in our DFT code (6 atoms): 8 s on 16 vCPUs (AMD EPYC).", "r²SCAN+rVV10 relaxation of a slab in our DFT code, 3 runs (54 to 150 atoms): 47 to 1,018 s each on 16 vCPUs (Intel Xeon).", "r²SCAN+rVV10 single point of a slab in our DFT code, 3 runs (54 to 150 atoms): 68 to 386 s each on 16 vCPUs (Intel Xeon)."]}